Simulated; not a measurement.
{"reaction": "Rh(CH2CHCH2)(CO)2 + HBr → RhBr(CO)2 + CH3CHCH2", "what": "Protolysis in the gas: the Br of HBr takes the place of CH2CHCH2 on Rh, and that leaves with its H.", "abbreviations": {"CH2CHCH2": "allyl"}, "about": "One reaction of two uncharged molecules in the gas. The first is a precursor for atomic layer or chemical vapour deposition, a fragment of one or the product of its earlier exchanges, and the other a co-reactant, etchant, by-product or radical that it may meet. Such reactions run where doses overlap, and are only analogues of those on a surface. The reaction was listed by rule, so the same pair may react faster in another way, and its molecules may never have been made. Each is taken as a monomer, though some, such as BH3 and many of Al's, dimerise. Formulas show which atoms are joined, and no multiple bonds.", "method": {"program": "PySCF 2.15.1, in Gaussian basis sets with density fitting. Elements beyond Kr have scalar-relativistic core potentials, and lighter ones no relativity.", "search": "The learned potential OrbMol-v2 searched each molecule's shapes, conformers and spins. It sought the path from random guesses with the bonds half made, and by drawing the free molecules together, and followed each saddle down on both sides. Isomers of one complex are taken to interconvert freely.", "structures": "The lowest few forms of each molecule and the lowest path's saddles were relaxed in ωB97X-D3(BJ), in def2-TZVP with def2-SVP on C and H. So were that path's intermediates, and the reactants' complex and the deepest one where the potential binds them by over 34 kJ/mol, in one whole spin. That functional also gave the harmonic vibrations (by finite differences), the dipoles, the Mayer bond orders and the Hirshfeld charges, whose free atoms are spherical, spin-restricted Hartree–Fock ones.", "energies": "Single points on those structures in def2-TZVPD, with no counterpoise correction. ωB97M-V is the main method, and each molecule has the spin that is lowest in it. Open shells are unrestricted, and so is a singlet saddle, pair's complex or molecule with a partly filled d shell, where ωB97X-D3(BJ) finds that lower. Those states were tested for stability only in that functional, from which the others start. The d⁰ molecules of Cr, Ru and Os were tested too, unless a doubt says otherwise, but are taken as open shells only where all four functionals prefer that by 8 kJ/mol or more, since exact exchange favours it. Other singlet molecules are restricted and untested. r²SCAN has no exact exchange, and usually puts barriers too low. Spin–orbit coupling is left out, but for the levels of free O, OH and halogen atoms, which are from separate first-order PBE0 runs in our DFT code.", "CCSD(T)": "On restricted Hartree–Fock orbitals with a frozen core, in def2-TZVPP, plus MP2's change on going to def2-QZVPP. It isn't extrapolated to a complete basis. Transition metals' outer s and p shells, and the d shells of Ga to Br and In to I, are correlated in these valence bases with no counterpoise correction, which overbinds their saddles and complexes (by up to 26 kJ/mol, or 39%, in a few tests in MP2).", "thermal_terms": "Ideal gases at 1 bar, of rigid rotors with unscaled harmonic vibrations, each in one conformer. The entropy of modes under about 100 cm⁻¹ is damped by Grimme's formula. All the methods share these terms.", "rates": "Transition-state theory from the free reactants over each saddle, with Eckart's tunnelling. That is in series with their meeting, as hard spheres 5 Å across, and with the products' parting, by detailed balance with such a meeting (or for a single product, with its falling apart at kT/h). They're forward rates, in the limit of high pressure, with any complex in a steady state. An error of 10 kJ/mol changes one eightfold at 300 °C. The shared entropies' error can be tenfold too, and isn't in the spread."}, "known_errors": ["Against measurements on small molecules, ωB97M-V missed three of our five marks. Its reaction enthalpies are off by 7 kJ/mol on average (8%) in 27 cases with no transition metal, which passed, and by 20 (24%) in 14 with one, which missed. Its 16 rates of abstraction are off threefold on average, which passed. Its 12 other rates are off twentyfold, and their changes between like cases by 106%, which missed. The worst are its only two of transition metals: Ti(NMe2)4 with NH3 is ten million times too slow, for no known reason, and Fe(CO)4 with H2, which changes spin, 20,000 times too fast. Its 20 activation energies are off by 7 kJ/mol (42%), which missed. In that order CCSD(T), which lacks that Ti case, is off by 6%, 16%, elevenfold, eightfold and 21%. Four more cases have no calculated rate. Nearly all the rates are of silanes and germanes, and none is of Mo, W, Ru, Rh or Ir, nor of an exchange between centres, a silylation, an addition to an oxo or a transfer of O.", "In 47 random cases with a rate, most of them small, a separate search from other random starts gave one over ten times higher in 1 (2%), by 300,000 times, and over ten times lower in 2.", "DFT refines only the potential's lowest saddle for a stage, unless that fails. "], "molecules": {"Rh(CH2CHCH2)(CO)2": {"spin": "singlet", "reacting_bonds": ["Rh–C 2.17 Å, order 0.55; summed over that group's 3 donor atoms, 1.51"], "charges_e": ["Rh +0.16"], "dipole_D": 2.03, "symmetry_number": 1}, "HBr": {"spin": "singlet", "reacting_bonds": ["H–Br 1.42 Å, order 0.99"], "dipole_D": 0.95, "symmetry_number": 1}, "RhBr(CO)2": {"spin": "singlet", "reacting_bonds": ["Rh–Br 2.37 Å, order 0.84"], "charges_e": ["Rh +0.24"], "dipole_D": 3.34, "symmetry_number": 1}, "CH3CHCH2": {"spin": "singlet", "reacting_bonds": ["H–C 1.10 Å, order 0.96"], "dipole_D": 0.39, "symmetry_number": 1}}, "reaction_enthalpy_at_298_K_kJ_mol": {"ωB97M-V": 10.9, "PW6B95-D3(BJ)": 7.5, "PBE0-D3(BJ)": 10.4, "r²SCAN-D4": 13.5, "CCSD(T)": 18.6, "range": "11.1 kJ/mol, 91% of their mean size", "signs": "agree"}, "of_which_zero_point_kJ_mol": 9.5, "reaction_entropy_at_298_K_J_mol_K": 44.1, "ωB97M-V_reaction_free_energy_at_1_bar_kJ_mol": {"100 °C": -5.6, "200 °C": -9.8, "300 °C": -13.8, "400 °C": -17.7}, "rates": {"°C": [100, 200, 300, 400], "log10_rate_constant_cm3_per_molecule_and_s": {"ωB97M-V": [-20.4, -19.0, -18.0, -17.3], "PW6B95-D3(BJ)": [-20.1, -18.8, -17.8, -17.2], "PBE0-D3(BJ)": [-18.3, -17.3, -16.6, -16.1], "r²SCAN-D4": [-17.5, -16.7, -16.1, -15.7], "CCSD(T)": [-19.5, -18.3, -17.5, -16.8], "range": [2.9, 2.3, 1.9, 1.6]}, "ωB97M-V_log10_chance_per_collision": [-10.9, -9.5, -8.6, -7.9], "ωB97M-V_limited_at_300_°C_by": "a saddle", "ωB97M-V_tunnelling_factor_at_the_highest_saddle": [2.1, 1.6, 1.4, 1.3]}, "run_times": ["search over shapes, conformers and spins, with the learned potential OrbMol-v2, 4 runs (2 to 13 atoms): 14 to 55 s each on 4 vCPUs (AMD EPYC).", "ωB97X-D3(BJ) relaxations and vibrations, and single points in four functionals, in PySCF (13 atoms): 844 s on 8 vCPUs (Intel Xeon).", "ωB97X-D3(BJ) relaxations and vibrations, and single points in four functionals, in PySCF, 2 runs (2 to 9 atoms): 10 to 117 s each on 4 vCPUs (AMD EPYC).", "ωB97X-D3(BJ) relaxations and vibrations, and single points in four functionals, in PySCF (6 atoms): 1,587 s on 16 vCPUs (AMD EPYC).", "search for a reaction's path, with the learned potential OrbMol-v2, 2 runs (15 atoms): 314 to 527 s each on 16 vCPUs (Intel Xeon).", "ωB97X-D3(BJ) saddle search and vibrations, and single points in four functionals, in PySCF (15 atoms): 1,144 s on 8 vCPUs (AMD EPYC).", "ωB97X-D3(BJ) relaxation of a complex, its vibrations, and single points in four functionals, in PySCF (15 atoms): 2,373 s on 8 vCPUs (Intel Xeon).", "CCSD(T) in a triple-zeta basis, and MP2 in that and a quadruple-zeta one, in PySCF (15 atoms): 6,741 s on 32 vCPUs (AMD EPYC).", "CCSD(T) in a triple-zeta basis, and MP2 in that and a quadruple-zeta one, in PySCF, 2 runs (6 to 13 atoms): 650 to 2,794 s each on 16 vCPUs (AMD EPYC).", "CCSD(T) in a triple-zeta basis, and MP2 in that and a quadruple-zeta one, in PySCF, 2 runs (2 to 9 atoms): 6 to 78 s each on 4 vCPUs (AMD EPYC, Intel Xeon)."]}